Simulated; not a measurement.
{"film": "amorphous In–Zn oxide (In:Zn = 1:3)", "defect": "one added F", "series": "Added F atoms in amorphous In–Zn oxide (In:Zn = 1:3), from site to site", "method": "Plane-wave PAW DFT in our DFT code, at the one k-point (¼, ¼, ¼) and at the film's own fixed lattice. r²SCAN found the structures, with the middle of a smooth cutoff at 330 eV in the searches and then at 540 eV. HSE06, DD-PBE0 and HISS are single points at those structures, at 510 eV. DD-PBE0 has 1/ε∞ = 0.252 of exact exchange, by the film's calculated ε∞, and HISS is a double range-separated hybrid. An even number of electrons was relaxed without spin, and then tested for a lower magnetic state in r²SCAN, but not in the hybrids. \"HSE06, relaxed\" is no single point, but has each structure converged again in HSE06. At each charge DFT relaxed starting structures about the site. Where a first round of those gave a form of the wanted sort, with an even number of electrons, a learned potential proposed more. The lowest form of that sort was taken, which needn't be the lowest in the cell. Where hops were searched, it then settled, step by step, into any lower minimum that it reaches with its charge kept, either over less than 0.2 eV or, if that minimum is no hop away, by a way no higher than its lowest hop. The film wasn't annealed about it. Only the ion F⁻ was searched, between the film's atoms or in the place of an O that it pushes out. The first starts lay within about 3.5 Å of the chosen O, and were followed wherever they relaxed to. A hop moves the defect by over 1.5 Å, or changes which anions are bonded to each other. It keeps its charge all the way, and in r²SCAN has a barrier back of at least 0.15 eV. Ways on which the charge leaves for a band weren't aimed at, and don't count. A move of under 2.5 Å counts only if the ion both loses a metal and gains one. Changing places with an O was hardly searched. A hop may only cross the void that it's in, and leaving that can take several times as much, so the lowest doesn't show how mobile it is. A hop's barrier is r²SCAN's highest saddle over the start, with no zero-point energy or correction for images. Where it has several, those within 0.1 eV of that one were tested too, and some lower ones, as where its prefactor is large. Its rate adds the waiting time over any of them that lengthens the wait by a quarter or more in some method. An untested one may still be the slowest. A rate is along that one way, and counts no time in any minimum but the start. A hop's end may fall further. A single hop may be undone, so these aren't the activation energies of diffusion. Climbing-image nudged elastic bands (NEBs) ran towards the likeliest neighbouring minima. A saddle was sought at each hump, and any that converged was relaxed down both sides, until saddles, or NEBs with no hump, joined the two ends, or a few rounds had run. The lowest hops found are given, with each sort of end in turn. Rates are from harmonic transition-state theory with quantum modes and no thermal expansion, times Skodje and Truhlar's tunnelling factor for a parabolic barrier. A prefactor is one saddle's rate divided by exp(−barrier/kT), so it includes the zero-point energy, which the barrier leaves out. Every method's rate has r²SCAN's prefactor, in which any other mode within 15 cm⁻¹ of zero counts as 15. The modes are the whole cell's, at the lower cutoff. Structures and charges are r²SCAN's. A way that was still unjoined after a few rounds of NEBs was dropped, unless those put it under every joined hop, in which case more were run. In, Ga and Zn count as bonded to O, F or N within 2.65, 2.35 and 2.5 Å, and to Cl within 0.35 more. Two anions are bonded within 2.1 Å, or 2.3 with Cl. A metal's count of O leaves out an added O₂. Its bond to O is broken or made if it passes that length by 0.15 Å on both sides.", "film's_making": "The film is modelled by 7 cubic, periodic and stoichiometric cells of 153 atoms, with no surface and no hydrogen of their own. A learned potential cooled each from a melt, at 30 K/ps from 1,900 to 700 K, at no pressure. Most compositions were cooled more slowly, but those like this one then tend to crystallise. 3 more of this film's cells were dropped for beginning to crystallise. r²SCAN relaxed the cells to zero pressure, though a cube keeps a shear stress of about 1 GPa, and aged them: it put a vacancy (neutral, and +2) or a proton at each O, or a hydride beside each metal atom, relaxed, undid that and relaxed again, and kept any form that was over 0.04 eV lower with no O–O or metal–metal bond. A wider search can still find lower ones. A sputtered or ALD film isn't made so, and its structure may differ.", "known_errors": "At 14 sites of seven such defects in two compositions, r²SCAN's search was repeated with about twice the starts and paths. Two, of F and Cl in an O's place, found lower starts and hadn't ended. Of the others' 14 lowest barriers, eight stayed within 0.05 eV, and six fell, by 3 to 23%, so a lower hop is often missed. Converged again in cells four times as large, in r²SCAN at the lower cutoff, 13 barriers moved by 0.06 eV (root mean square; 4% of their mean), and one of them by about 20%. Another, which moves 26 atoms, didn't converge there. At the same structures, 94 r²SCAN barriers, none of them O₂'s, differed in VASP by 0.05 eV (root mean square; 4% of their mean), and the oxide ion's by 9%. Against the RPA at the same structures, 131 barriers of F, Cl, N₂ and the oxide ion differed by 8% in r²SCAN, 4% in HSE06, 5% in DD-PBE0 and 14% in HISS (root mean squares, over their mean of 1.3 eV). These defects' prefactors weren't tested, and nor was the harmonic approximation.", "lab_check": "We know of no measured barrier or rate that is surely this defect's, so these values are unchecked.", "cell": {"atoms": "In18 Zn54 O81", "side_Å": 12.39, "film's_density_g/cm³": 6.03}, "site": "cell 3, site 77, an O that was chosen at random, apart from its cell's others", "charges": [{"charge": "−1", "start": {"it_is": "a fluoride ion", "its_anions": [{"atom": "F", "its_metals_(and_how_many_O_each_has)": "Zn at 2.00 Å (4 O), In at 2.36 Å (5 O), In at 2.47 Å (5 O)", "Bader_charge_e": -0.82}]}, "search": "21 relaxations at neighbouring places, 27 NEBs and 35 saddles, some of which may be the same", "hops": [{"hop": "F moves to another place", "its_move_Å": 3.3, "its_metals": {"kept": "none", "lost": "In2Zn", "gained": "Zn3"}, "saddles_on_the_way": 2, "film's_change": {"furthest_move": "F by 3.30 Å", "move_over_0.5_Å": "1 F, 3 O and 2 Zn", "bonds_broken": "1 In–O and 3 Zn–O", "bonds_made": "4 Zn–O"}, "saddle": {"its_unstable_mode_moves_most": "F", "its_anions": [{"atom": "F", "its_metals_(and_how_many_O_each_has)": "Zn at 1.93 Å (3 O), Zn at 2.08 Å (3 O), Zn at 2.23 Å (4 O)", "Bader_charge_e": -0.81}], "atoms_within_3.5_Å_of_the_moving_F_xyz": "F 0.00 0.00 0.00; Zn -1.52 -0.13 -1.18; Zn 1.41 1.33 0.75; Zn 1.06 -1.80 0.77; O 1.37 -0.01 2.11; O 2.31 -1.31 -0.61; O -0.43 -0.41 -2.68; O -0.11 2.26 1.61; O -2.27 1.68 -0.59; Zn 1.50 -1.05 -2.26; Zn -0.39 0.55 2.87; O -2.80 -1.07 -0.15; O -0.26 -3.29 0.37; Zn -3.19 0.56 0.88", "imaginary_wavenumber_cm⁻¹": 53}, "end": {"it_is": "a fluoride ion", "its_anions": [{"atom": "F", "its_metals_(and_how_many_O_each_has)": "Zn at 2.03 Å (3 O), Zn at 2.11 Å (3 O), Zn at 2.22 Å (4 O)", "Bader_charge_e": -0.8}]}, "end_over_the_start_eV": {"r²SCAN": 0.46, "HSE06": 0.44, "DD-PBE0": 0.44, "HISS": 0.51, "HSE06, relaxed": 0.43}, "barrier_eV": {"r²SCAN": 1.0, "HSE06": 0.96, "DD-PBE0": 0.96, "HISS": 0.95, "HSE06, relaxed": 0.94}, "barrier's_range_across_methods": {"eV": 0.05, "percent_of_their_mean": 5}, "zero-point_change_eV": -0.01, "rates": {"100 °C": {"prefactor_THz": 56.0, "log10_of_the_rate_per_second": {"r²SCAN": 0.3, "HSE06": 0.8, "DD-PBE0": 0.8, "HISS": 0.9, "HSE06, relaxed": 1.0}, "range_in_decades": 0.7}, "250 °C": {"prefactor_THz": 60.0, "log10_of_the_rate_per_second": {"r²SCAN": 4.2, "HSE06": 4.6, "DD-PBE0": 4.5, "HISS": 4.6, "HSE06, relaxed": 4.7}, "range_in_decades": 0.5}, "400 °C": {"prefactor_THz": 62.0, "log10_of_the_rate_per_second": {"r²SCAN": 6.3, "HSE06": 6.6, "DD-PBE0": 6.6, "HISS": 6.7, "HSE06, relaxed": 6.7}, "range_in_decades": 0.4}}}, {"hop": "F moves to another place", "its_move_Å": 4.08, "its_metals": {"kept": "Zn", "lost": "In2", "gained": "Zn3"}, "saddles_on_the_way": 1, "film's_change": {"furthest_move": "F by 4.08 Å", "move_over_0.5_Å": "1 F and 2 O", "bonds_broken": "1 In–O"}, "saddle": {"its_unstable_mode_moves_most": "F", "its_anions": [{"atom": "F", "its_metals_(and_how_many_O_each_has)": "Zn at 1.84 Å (3 O)", "Bader_charge_e": -0.79}], "atoms_within_3.5_Å_of_the_moving_F_xyz": "F 0.00 0.00 0.00; Zn -1.30 -1.30 0.01; O 2.13 -0.07 -1.40; Zn 1.42 -0.24 2.11; O 1.33 1.60 1.52; Zn 0.62 0.31 -2.50; Zn 1.61 -1.89 -0.81; O -2.40 0.01 1.19; Zn 2.46 1.32 -0.13; Zn -0.11 2.68 0.81; O -0.12 -2.79 -0.88; O 2.14 -1.76 1.10; O -1.60 2.56 -0.44; Zn -1.57 1.10 2.53; O -1.25 0.78 -2.83", "imaginary_wavenumber_cm⁻¹": 105}, "end": {"it_is": "a fluoride ion", "its_anions": [{"atom": "F", "its_metals_(and_how_many_O_each_has)": "Zn at 1.99 Å (4 O), Zn at 2.16 Å (4 O), Zn at 2.18 Å (4 O), Zn at 2.45 Å (5 O)", "Bader_charge_e": -0.8}]}, "end_over_the_start_eV": {"r²SCAN": 0.06, "HSE06": 0.03, "DD-PBE0": 0.04, "HISS": 0.06, "HSE06, relaxed": 0.02}, "barrier_eV": {"r²SCAN": 1.13, "HSE06": 1.11, "DD-PBE0": 1.12, "HISS": 1.1, "HSE06, relaxed": 1.1}, "barrier's_range_across_methods": {"eV": 0.03, "percent_of_their_mean": 2}, "zero-point_change_eV": 0.02, "rates": {"100 °C": {"prefactor_THz": 5.0, "log10_of_the_rate_per_second": {"r²SCAN": -2.5, "HSE06": -2.3, "DD-PBE0": -2.4, "HISS": -2.2, "HSE06, relaxed": -2.2}, "range_in_decades": 0.3}, "250 °C": {"prefactor_THz": 5.8, "log10_of_the_rate_per_second": {"r²SCAN": 1.9, "HSE06": 2.0, "DD-PBE0": 2.0, "HISS": 2.1, "HSE06, relaxed": 2.2}, "range_in_decades": 0.2}, "400 °C": {"prefactor_THz": 6.2, "log10_of_the_rate_per_second": {"r²SCAN": 4.4, "HSE06": 4.5, "DD-PBE0": 4.4, "HISS": 4.5, "HSE06, relaxed": 4.5}, "range_in_decades": 0.2}}}], "barriers_of_the_other_hops_that_were_found,_in_r²SCAN_at_the_lower_cutoff_eV": [1.2, 1.37, 1.48, 1.63, 2.49]}], "note_on_the_runs": "A run of rough relaxations has up to four, with the time of all and the steps of the longest.", "run_times": ["rough r²SCAN relaxations of a search, in our DFT code, 6 runs (154 atoms): 272 to 1,024 s each on 4 vCPUs (AMD EPYC, Intel Xeon).", "rough r²SCAN bands, with their saddles and descents, in our DFT code, 27 runs (154 atoms): 391 to 9,881 s each on 4 vCPUs (AMD EPYC, Intel Xeon).", "r²SCAN saddle search and single point, in our DFT code, 2 runs (154 atoms): 177 to 280 s each on 8 vCPUs (AMD EPYC, Intel Xeon).", "single points in HSE06, DD-PBE0, HISS, with the search for lower states, in our DFT code, 4 runs (154 atoms): 37 to 56 s each on one H100.", "HSE06 saddle search and single point, in our DFT code, 2 runs (154 atoms): 30 to 32 s each on one H100.", "r²SCAN relaxation and single point, in our DFT code, 2 runs (154 atoms): 217 s each on 8 vCPUs (Intel Xeon).", "HSE06 relaxation and single point, in our DFT code, 2 runs (154 atoms): 21 to 32 s each on one H100.", "the whole cell's rough r²SCAN force constants, by finite differences, in our DFT code, 3 runs (154 atoms): 154 to 176 s each on one H100."]}